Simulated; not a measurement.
{"formula": "FrYS4", "space_group": "P4/nbm", "property": "band gap", "method": {"name": "HSE06, without phonons or spin–orbit coupling, but for the values that name the coupling", "program": "dft", "known_error": "In our tests on 150 semiconductors to which it gave 1 to 4 eV, HSE06 missed the measured gap by 0.3 eV on average, and was up to about 1 eV too narrow in ionic ones."}, "notes": ["The change that spin–orbit coupling makes to the gap is from HSE06 made self-consistent with it.", "The remaining notes are on the crystal's structure and ground state.", "Nearly all the compounds of Fr from which the hull is built are copies of like elements' compounds, so a missing competing phase is likelier than usual."], "structure": {"origin_choice": 2, "cell": {"a": 5.953, "c": 8.735}, "sites": [["Fr", "2a", 0.25, 0.25, 0], ["Y", "2b", 0.25, 0.25, 0.5], ["S", "8m", 0.125, 0.875, 0.3158]], "relaxed_in": "r²SCAN+rVV10", "starting_structure": "a guess, made by putting other elements into another crystal's structure, with its cell estimated from like compounds, by learned potentials and a fit to DFT's volumes"}, "values": {"band_gap_eV": 2.0, "gap_type": "direct", "valence_top_at": "Γ", "conduction_bottom_at": "Γ", "least_direct_gap_eV": 2.0, "band_gap_with_spin_orbit_eV": 2.0, "least_direct_gap_with_spin_orbit_eV": 2.0}, "ground_state": {"method": "r²SCAN+rVV10", "program": "dft", "energy_above_hull_meV_per_atom": 0, "band_gap_eV": 1.36, "band_gap_with_spin_orbit_eV": 1.36, "magnetic_order": "none"}, "run_times": {"this_property": ["HSE06 single point with band energies (12 atoms, 75 k-points, bands at 5 k-points): 16 s on 32 vCPUs (Intel Xeon).", "HSE06 single point with band energies (12 atoms, 18 k-points, bands at 1 k-point): 11 s on 16 vCPUs (Intel Xeon).", "HSE06+SOC single point with band energies (12 atoms, 18 k-points, bands at 1 k-point): 3.4 min on 32 vCPUs (Intel Xeon).", "Together these used 2.0 vCPU-hours."]}}